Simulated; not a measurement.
{"property": "how strain changes a point defect's energies", "host": "wurtzite AlN", "formula": "AlN", "defect": "Be on a site of Al paired with a vacancy of Al", "symbol": "Be_Al–v_Al", "method": "Plane-wave PAW DFT, in a supercell of 300 sites with one k-point at Γ, Gaussian smearing of 0.01 eV and no symmetry, at 0 K and without vibrations, dispersion or spin–orbit coupling. Each charge starts from its own lowest site, structure and spin, which a search of many sites, rebonded shapes and random moves had found in r²SCAN and HSE06, without strain and with an older build. HSE06 relaxed the atoms to 0.005 eV/Å without strain, and to 0.01 at each strain of the series. DD-r²SCAN and r²SCAN each moved the atoms again, without strain. Each method has its own lattice and elastic constants, and its cutoff's middle is 510 eV in HSE06, 570 eV in DD-r²SCAN and 570 eV in r²SCAN. DD-r²SCAN is a dielectric-dependent global hybrid on r²SCAN, whose 23.6% of exact exchange is the inverse of r²SCAN's optical permittivity. G₀W₀ gives only the slope of the host's gap, on r²SCAN's orbitals and lattice and among 6×6×2 k-points, and warned that its gap or screening isn't converged. Each relaxed cell was searched for lower electronic states, with an open shell's net spin held. A strained one starts from the unstrained structure and magnetic order, so another form may come lower under strain. Dipoles come from the stress less the perfect supercell's, averaged over the defect's own symmetry. Charged formation energies have Kumagai and Oba's correction, with r²SCAN's static permittivity and its slope in the strain. Their dipoles take the band edge's own slope, in place of the program's estimated offset.", "known_error": "Against measurements, and as a share of their mean size, HSE06 missed the volumes of 12 dopants in Si, Ge, GaAs and diamond by 20% on average, the pressure shifts of 16 levels in Si, Ge, GaAs and InP by 19%, and the traceless dipoles of 6 defects in Si and diamond by 26%, with every clear sign right. Most of those levels' shifts are largely the band's own. No other host was checked, and so no oxide or nitride.", "definitions": "Strain and stress are positive in tension. The conventional cell's a lies along x and its b in the plane of x and y, and tensors are listed as xx, yy, zz, yz, xz and xy. The elastic dipole is minus the formation energy's slope in the strain, with the atoms' chemical potentials fixed. The relaxation volume is that energy's slope in the pressure, where 1 Å³ is 6.24 meV/GPa. It's the crystal's change of volume at a fixed number of sites. An atom's listed neighbours are only its nearest, and may leave out bonds that are over about a tenth longer. So these volumes and the series leave out the new site that a vacancy's atom may take elsewhere, which its formation volume and enthalpy would include. A charged defect's values depend on where its electrons go, and have the Fermi level tied to the valence band's top unless they name the conduction band. Where a strain splits either edge, dipoles and slopes take its mean, while the series takes the highest valence state and the lowest conduction one. Under biaxial strain the crystal is a film on the named plane with a free face, and under uniaxial stress a bar along the named direction with free sides, both by linear elasticity. Slopes are for the printed orientation under each equivalent plane or direction. The series takes at each sign the one that lowers the energy most, as if the defect could turn. Each charge is oriented and turned by itself, so the difference of two charges' printed slopes needn't be a level's. The values hold only for the printed form and its copies under the host's symmetry. Any form on an unlike site or along an unlike bond (basal instead of along c, or the reverse) wasn't strained, though it can lie close in energy and have slopes of the other sign.", "notes": ["At the charge 0: Another spin lay close in the search, so the spin is uncertain.", "At the charge -1: Another spin lay close in the search, so the spin is uncertain.", "At the charge -2: Another spin lay close in the search, so the spin is uncertain.", "At the charge -2: In the search this pair lay above its separated parts at every Fermi level, so it isn't bound, and would last only while they can't move.", "By the search it can also take the charge -4, -3, +1 and +2, at which it wasn't strained."], "host_crystal": {"space_group": "P6_3mc", "a_b_c_Å": {"HSE06": [3.105, 3.105, 4.968], "DD-r²SCAN": [3.094, 3.094, 4.951], "r²SCAN": [3.107, 3.107, 4.979]}, "volume_per_atom_Å3": {"HSE06": 10.37, "DD-r²SCAN": 10.26, "r²SCAN": 10.41}, "bulk_modulus_GPa": {"HSE06": 212, "DD-r²SCAN": 220, "r²SCAN": 210}, "elastic_constants_in_HSE06_GPa": {"C11": 406, "C12": 140, "C13": 110, "C33": 381, "C44": 123, "C66": 133}, "band_gap_eV": {"HSE06": 5.62, "DD-r²SCAN": 6.79, "r²SCAN": 4.91}, "gap_under_pressure_meV_per_GPa": {"HSE06": 43.7, "DD-r²SCAN": 43.8, "r²SCAN": 42.1, "G₀W₀": 47.5}, "dipole_to_add_per_unit_charge_for_the_conduction_band_in_HSE06_eV": [12.2, 12.2, 4.4, 0.0, 0.0, 0.0]}, "states": [{"charge": 0, "net_spin_μB": 0, "structure_in_HSE06": {"point_group_within_0.1_Å": "m", "in_words": "One Be has 4 N at 1.77 to 1.82 Å, and lies on a site of Al, which in the perfect crystal has 4 neighbours at a mean 1.89 Å. A site of Al, which in the perfect crystal has 4 neighbours at a mean 1.89 Å, is empty, with 4 N at 2.14 to 2.19 Å from its middle. The host's other largest moves are N by 0.31 Å. The largest moments, in μB, are -0.73 on N, 0.73 on N, 0.72 on N and -0.70 on N.", "nearest_atoms_Å": ["Be -0.80 -0.46 1.27", "N 0.70 0.41 0.91", "N -2.27 0.43 0.67", "N -0.76 -0.44 3.09", "N -0.76 -2.18 0.67", "N 2.56 -0.56 -1.94", "N -0.95 -0.55 -1.95", "N 0.80 2.49 -1.94"]}, "Bader_charges_and_volumes_in_HSE06": "Be +1.72 e and 1.7 Å³; the perfect host's Al +2.48 e and 3.7 Å³; the perfect host's N -2.48 e and 17.0 Å³", "elastic_dipole_eV": {"HSE06": [1.6, 1.4, 4.4, -0.3, -0.6, 0.1], "DD-r²SCAN": [1.6, 1.5, 4.5, -0.4, -0.7, 0.1], "r²SCAN": [1.0, 0.9, 3.7, -0.3, -0.5, 0.1]}, "relaxation_volume_Å3": {"HSE06": 2.0, "DD-r²SCAN": 1.9, "r²SCAN": 1.5}, "slopes_of_the_formation_energy": {"meV_per_%_of_biaxial_strain": {"(0 0 1)": {"HSE06": -5, "DD-r²SCAN": -5, "r²SCAN": 1}}, "meV_per_%_of_strain_under_uniaxial_stress": {"[1 0 0], [1 1 0]": {"HSE06": -3, "DD-r²SCAN": -3, "r²SCAN": 0}, "[0 1 0]": {"HSE06": 0, "DD-r²SCAN": 0, "r²SCAN": 2}}}}, {"charge": -1, "net_spin_μB": 1, "structure_in_HSE06": {"point_group_within_0.04_Å": "1", "in_words": "One Be has 4 N at 1.74 to 1.83 Å, and lies on a site of Al, which in the perfect crystal has 4 neighbours at a mean 1.89 Å. A site of Al, which in the perfect crystal has 4 neighbours at a mean 1.89 Å, is empty, with 4 N at 1.99 to 2.21 Å from its middle. The host's other largest moves are N by 0.34 Å. The largest moments, in μB, are -0.73 on N, 0.69 on N, 0.65 on N and 0.17 on N.", "nearest_atoms_Å": ["Be -0.78 -1.38 0.02", "N -1.00 0.22 -0.64", "N -0.78 -1.33 1.83", "N 0.72 -2.20 -0.59", "N -2.29 -2.20 -0.59", "N 0.79 3.28 -0.61", "N 0.78 1.38 2.09", "N 2.53 0.37 -0.68"]}, "Bader_charges_and_volumes_in_HSE06": "Be +1.72 e and 1.7 Å³", "elastic_dipole_eV": {"HSE06": [3.5, 4.3, -6.4, 1.1, 0.3, 1.4], "DD-r²SCAN": [3.6, 4.8, -6.2, 0.9, 0.1, 1.3], "r²SCAN": [3.3, 3.5, -7.1, 0.9, 0.7, 1.5]}, "relaxation_volume_Å3": {"HSE06": 0.0, "DD-r²SCAN": 0.2, "r²SCAN": -0.4}, "relaxation_volume_with_the_Fermi_level_at_the_conduction_band_Å3": {"HSE06": -7.0, "DD-r²SCAN": -6.8, "r²SCAN": -7.2}, "slopes_of_the_formation_energy": {"meV_per_%_of_biaxial_strain": {"(0 0 1)": {"HSE06": -114, "DD-r²SCAN": -119, "r²SCAN": -106}}, "meV_per_%_of_strain_under_uniaxial_stress": {"[1 0 0]": {"HSE06": -36, "DD-r²SCAN": -35, "r²SCAN": -37}, "[1 1 0]": {"HSE06": -59, "DD-r²SCAN": -60, "r²SCAN": -55}, "[0 1 0]": {"HSE06": -28, "DD-r²SCAN": -32, "r²SCAN": -22}}}}, {"charge": -2, "net_spin_μB": 0, "structure_in_HSE06": {"point_group_within_0.1_Å": "1", "in_words": "One Be has 4 N at 1.74 to 1.84 Å, and lies on a site of Al, which in the perfect crystal has 4 neighbours at a mean 1.89 Å. A site of Al, which in the perfect crystal has 4 neighbours at a mean 1.89 Å, is empty, with 4 N at 2.05 to 2.21 Å from its middle. The host's other largest moves are N by 0.35 Å. The largest moments, in μB, are -0.73 on N and 0.71 on N.", "nearest_atoms_Å": ["Be -0.78 -1.37 0.03", "N -1.00 0.21 -0.66", "N -0.78 -1.34 1.83", "N 0.72 -2.20 -0.59", "N -2.29 -2.20 -0.59", "N 0.78 3.32 -0.67", "N 0.79 1.35 2.11", "N 2.54 0.35 -0.70"]}, "Bader_charges_and_volumes_in_HSE06": "Be +1.72 e and 1.7 Å³", "elastic_dipole_eV": {"HSE06": [8.3, 9.5, -10.5, -0.2, 0.3, 1.2], "DD-r²SCAN": [8.5, 10.0, -10.6, -0.2, 0.2, 1.2], "r²SCAN": [7.6, 8.5, -11.4, -0.5, 0.5, 1.2]}, "relaxation_volume_Å3": {"HSE06": 1.2, "DD-r²SCAN": 1.3, "r²SCAN": 0.6}, "relaxation_volume_with_the_Fermi_level_at_the_conduction_band_Å3": {"HSE06": -12.8, "DD-r²SCAN": -12.8, "r²SCAN": -12.9}, "slopes_of_the_formation_energy": {"meV_per_%_of_biaxial_strain": {"(0 0 1)": {"HSE06": -239, "DD-r²SCAN": -244, "r²SCAN": -225}}, "meV_per_%_of_strain_under_uniaxial_stress": {"[1 0 0]": {"HSE06": -77, "DD-r²SCAN": -78, "r²SCAN": -74}, "[1 1 0]": {"HSE06": -102, "DD-r²SCAN": -105, "r²SCAN": -96}, "[0 1 0]": {"HSE06": -76, "DD-r²SCAN": -79, "r²SCAN": -70}}}}], "levels": [{"transition": "(0/-1)", "notes": ["These charges' lowest forms are different centres, on unlike sites, along unlike axes or with their parts exchanged. So this level and its shifts hold only if the defect can move from one to the other."], "above_the_valence_band_eV": {"HSE06": 1.51, "DD-r²SCAN": 2.1, "r²SCAN": 0.87}, "growth_of_its_distance_from_the_valence_band_meV_per_GPa": {"HSE06": -12, "DD-r²SCAN": -11, "r²SCAN": -12}, "growth_of_its_distance_from_the_conduction_band_meV_per_GPa": {"HSE06": 56, "DD-r²SCAN": 55, "r²SCAN": 54}}, {"transition": "(-1/-2)", "above_the_valence_band_eV": {"HSE06": 2.28, "DD-r²SCAN": 2.84, "r²SCAN": 1.83}, "growth_of_its_distance_from_the_valence_band_meV_per_GPa": {"HSE06": 8, "DD-r²SCAN": 7, "r²SCAN": 6}, "growth_of_its_distance_from_the_conduction_band_meV_per_GPa": {"HSE06": 36, "DD-r²SCAN": 37, "r²SCAN": 36}}], "agreement_of_the_methods": "Each of the defect's volumes and slopes has 3 methods. Of the 16 that aren't close to zero, they agree on every sign, and their range is a median 8% of the largest size. They agree on the order of the charges' volumes.", "series_in_HSE06": {"hydrostatic_pressure": {"volume_change_%": [-1.5, 0.0, 1.5], "pressure_GPa": [3.27, 0.0, -3.08], "band_gap_eV": [5.761, 5.623, 5.485], "charge_0": {"change_in_formation_energy_meV": [31, 0, -47], "mean_distance_from_Be_to_its_4_nearest_N_Å": [1.794, 1.806, 1.819], "mean_distance_from_an_empty_site_of_Al_to_its_neighbours_Å": [2.121, 2.151, 2.179]}, "charge_-1": {"change_in_formation_energy_meV": [-12, 0, -9], "mean_distance_from_Be_to_its_4_nearest_N_Å": [1.786, 1.799, 1.812], "mean_distance_from_an_empty_site_of_Al_to_its_neighbours_Å": [2.076, 2.108, 2.138]}, "charge_-2": {"change_in_formation_energy_meV": [12, 0, -32], "mean_distance_from_Be_to_its_4_nearest_N_Å": [1.788, 1.801, 1.814], "mean_distance_from_an_empty_site_of_Al_to_its_neighbours_Å": [2.104, 2.135, 2.165]}, "(0/-1)_between_different_centres_above_the_valence_band_eV": [1.464, 1.506, 1.544], "(-1/-2)_above_the_valence_band_eV": [2.302, 2.279, 2.256]}, "biaxial_strain_on_(0 0 1)": {"strain_%": [-2.0, -1.0, 0.0, 1.0, 2.0], "stress_GPa": [-10.51, -5.05, 0.0, 4.65, 8.92], "volume_change_per_unit_strain": 1.42, "band_gap_eV": [6.014, 5.84, 5.623, 5.405, 5.189], "rise_of_the_valence_top_beyond_its_mean_slope_meV": [28, -2, 0, -4, -15], "charge_0": {"change_in_formation_energy_meV": [-73, -15, 0, -24, -82], "mean_distance_from_Be_to_its_4_nearest_N_Å": [1.778, 1.792, 1.806, 1.821, 1.837], "mean_distance_from_an_empty_site_of_Al_to_its_neighbours_Å": [2.099, 2.125, 2.151, 2.176, 2.201]}, "charge_-1": {"change_in_formation_energy_meV": [120, 98, 0, -129, -284], "mean_distance_from_Be_to_its_4_nearest_N_Å": [1.777, 1.788, 1.799, 1.81, 1.822], "mean_distance_from_an_empty_site_of_Al_to_its_neighbours_Å": [2.053, 2.081, 2.108, 2.135, 2.16]}, "charge_-2": {"change_in_formation_energy_meV": [330, 222, 0, -253, -533], "mean_distance_from_Be_to_its_4_nearest_N_Å": [1.779, 1.79, 1.801, 1.813, 1.825], "mean_distance_from_an_empty_site_of_Al_to_its_neighbours_Å": [2.067, 2.101, 2.135, 2.17, 2.206]}, "(0/-1)_between_different_centres_above_the_valence_band_eV": [1.699, 1.618, 1.506, 1.401, 1.304], "(-1/-2)_above_the_valence_band_eV": [2.489, 2.403, 2.279, 2.154, 2.03]}, "uniaxial_stress_along_[1 0 0]_unless_another_is_named": {"strain_%": [-1.0, 0.0, 1.0], "stress_GPa": [-3.53, 0.0, 3.35], "volume_change_per_unit_strain": 0.51, "band_gap_eV": [5.698, 5.623, 5.544], "charge_0": {"direction": ["[0 1 0]", null, "[1 0 0]"], "change_in_formation_energy_meV": [-9, 0, -8], "mean_distance_from_Be_to_its_4_nearest_N_Å": [1.801, 1.806, 1.812], "mean_distance_from_an_empty_site_of_Al_to_its_neighbours_Å": [2.141, 2.151, 2.16]}, "charge_-1": {"direction": ["[0 1 0]", null, "[1 1 0]"], "change_in_formation_energy_meV": [19, 0, -64], "mean_distance_from_Be_to_its_4_nearest_N_Å": [1.794, 1.799, 1.801], "mean_distance_from_an_empty_site_of_Al_to_its_neighbours_Å": [2.098, 2.108, 2.117]}, "charge_-2": {"direction": ["[0 1 0]", null, "[1 1 0]"], "change_in_formation_energy_meV": [67, 0, -108], "mean_distance_from_Be_to_its_4_nearest_N_Å": [1.796, 1.801, 1.804], "mean_distance_from_an_empty_site_of_Al_to_its_neighbours_Å": [2.124, 2.135, 2.147]}, "(0/-1)_between_different_centres_above_the_valence_band_eV": [1.534, 1.506, 1.45], "(-1/-2)_above_the_valence_band_eV": [2.327, 2.279, 2.235]}}, "run_times": ["HSE06 relaxation and search for lower states of the perfect supercell, in the DFT code (300 atoms): 30 s on one H100.", "HSE06 relaxation and search for lower states, in the DFT code, 3 runs (299 atoms): 36 to 54 s each on one H100.", "HSE06 relaxations and searches for lower states under strain of the perfect supercell, in the DFT code, 5 runs (300 atoms): 50 to 97 s each on one H200.", "HSE06 relaxations and searches for lower states under strain, in the DFT code, 3 runs (299 atoms): 198 to 209 s each on one H100.", "DD-r²SCAN relaxation and search for lower states of the perfect supercell, in the DFT code (300 atoms): 43 s on one H200.", "DD-r²SCAN relaxation and search for lower states, in the DFT code, 3 runs (299 atoms): 51 to 62 s each on one H100.", "r²SCAN relaxation and search for lower states of the perfect supercell, in the DFT code (300 atoms): 66 s on 16 vCPUs (AMD EPYC).", "r²SCAN relaxation and search for lower states, in the DFT code, 3 runs (299 atoms): 373 to 611 s each on 16 vCPUs (AMD EPYC 9755, Intel Xeon 6975P-C, Intel Xeon Platinum 8488C)."]}